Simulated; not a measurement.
{"reaction": "GaF2I + HI → GaFI2 + HF", "what": "Protolysis in the gas: the I of HI takes the place of F on Ga, and that leaves with its H.", "about": "One reaction of two uncharged molecules in the gas. The first is a precursor for atomic layer or chemical vapour deposition, a fragment of one or the product of its earlier exchanges, and the other a co-reactant, etchant, by-product or radical that it may meet. Such reactions run where doses overlap, and are only analogues of those on a surface. The reaction was listed by rule, so the same pair may react faster in another way, and its molecules may never have been made. Each is taken as a monomer, though some, such as BH3 and many of Al's, dimerise. Formulas show which atoms are joined, and no multiple bonds.", "method": {"program": "PySCF 2.15.1, in Gaussian basis sets with density fitting. Elements beyond Kr have scalar-relativistic core potentials, and lighter ones no relativity.", "search": "The learned potential OrbMol-v2 searched each molecule's shapes, conformers and spins. It sought the path from random guesses with the bonds half made, and by drawing the free molecules together, and followed each saddle down on both sides. Isomers of one complex are taken to interconvert freely.", "structures": "The lowest few forms of each molecule and the lowest path's saddles were relaxed in ωB97X-D3(BJ), in def2-TZVP with def2-SVP on C and H. So were that path's intermediates, and the reactants' complex and the deepest one where the potential binds them by over 34 kJ/mol, in one whole spin. That functional also gave the harmonic vibrations (by finite differences), the dipoles, the Mayer bond orders and the Hirshfeld charges, whose free atoms are spherical, spin-restricted Hartree–Fock ones.", "energies": "Single points on those structures in def2-TZVPD, with no counterpoise correction. ωB97M-V is the main method, and each molecule has the spin that is lowest in it. Open shells are unrestricted, and so is a singlet saddle, pair's complex or molecule with a partly filled d shell, where ωB97X-D3(BJ) finds that lower. Those states were tested for stability only in that functional, from which the others start. The d⁰ molecules of Cr, Ru and Os were tested too, unless a doubt says otherwise, but are taken as open shells only where all four functionals prefer that by 8 kJ/mol or more, since exact exchange favours it. Other singlet molecules are restricted and untested. r²SCAN has no exact exchange, and usually puts barriers too low. Spin–orbit coupling is left out, but for the levels of free O, OH and halogen atoms, which are from separate first-order PBE0 runs in our DFT code.", "CCSD(T)": "On restricted Hartree–Fock orbitals with a frozen core, in def2-TZVPP, plus MP2's change on going to def2-QZVPP. It isn't extrapolated to a complete basis. Transition metals' outer s and p shells, and the d shells of Ga to Br and In to I, are correlated in these valence bases with no counterpoise correction, which overbinds their saddles and complexes (by up to 26 kJ/mol, or 39%, in a few tests in MP2).", "thermal_terms": "Ideal gases at 1 bar, of rigid rotors with unscaled harmonic vibrations, each in one conformer. The entropy of modes under about 100 cm⁻¹ is damped by Grimme's formula. All the methods share these terms.", "rates": "Transition-state theory from the free reactants over each saddle, with Eckart's tunnelling. That is in series with their meeting, as hard spheres 5 Å across, and with the products' parting, by detailed balance with such a meeting (or for a single product, with its falling apart at kT/h). They're forward rates, in the limit of high pressure, with any complex in a steady state. An error of 10 kJ/mol changes one eightfold at 300 °C. The shared entropies' error can be tenfold too, and isn't in the spread."}, "known_errors": ["Against measurements on small molecules, ωB97M-V missed three of our five marks. Its reaction enthalpies are off by 7 kJ/mol on average (8%) in 27 cases with no transition metal, which passed, and by 20 (24%) in 14 with one, which missed. Its 16 rates of abstraction are off threefold on average, which passed. Its 12 other rates are off twentyfold, and their changes between like cases by 106%, which missed. The worst are its only two of transition metals: Ti(NMe2)4 with NH3 is ten million times too slow, for no known reason, and Fe(CO)4 with H2, which changes spin, 20,000 times too fast. Its 20 activation energies are off by 7 kJ/mol (42%), which missed. In that order CCSD(T), which lacks that Ti case, is off by 6%, 16%, elevenfold, eightfold and 21%. Four more cases have no calculated rate. Nearly all the rates are of silanes and germanes, and none is of Mo, W, Ru, Rh or Ir, nor of an exchange between centres, a silylation, an addition to an oxo or a transfer of O.", "In 47 random cases with a rate, most of them small, a separate search from other random starts gave one over ten times higher in 1 (2%), by 300,000 times, and over ten times lower in 2.", "DFT refines only the potential's lowest saddle for a stage, unless that fails. "], "molecules": {"GaF2I": {"spin": "singlet", "reacting_bonds": ["Ga–F 1.74 Å, order 1.03"], "charges_e": ["Ga +0.63"], "dipole_D": 2.1, "symmetry_number": 2}, "HI": {"spin": "singlet", "reacting_bonds": ["H–I 1.61 Å, order 0.99"], "dipole_D": 0.51, "symmetry_number": 1}, "GaFI2": {"spin": "singlet", "reacting_bonds": ["Ga–I 2.43 Å, order 1.19"], "charges_e": ["Ga +0.46"], "dipole_D": 1.55, "symmetry_number": 2}, "HF": {"spin": "singlet", "reacting_bonds": ["H–F 0.93 Å, order 0.97"], "dipole_D": 1.9, "symmetry_number": 1}}, "reaction_enthalpy_at_298_K_kJ_mol": {"ωB97M-V": -41.0, "PW6B95-D3(BJ)": -46.2, "PBE0-D3(BJ)": -50.9, "r²SCAN-D4": -40.2, "CCSD(T)": -46.4, "range": "10.7 kJ/mol, 24% of their mean size", "signs": "agree"}, "of_which_zero_point_kJ_mol": 6.7, "reaction_entropy_at_298_K_J_mol_K": -5.9, "ωB97M-V_reaction_free_energy_at_1_bar_kJ_mol": {"100 °C": -38.6, "200 °C": -37.8, "300 °C": -36.9, "400 °C": -36.0}, "paths": [{"whole_spin": "singlet", "tries": 192, "path": "The lowest found. A lower one may exist.", "stages": [{"saddle_between": "the reactants' complex and the products' complex, by descents in DFT", "imaginary_mode_cm-1": "588i", "enthalpy_over_the_free_reactants_at_298_K_kJ_mol": {"ωB97M-V": -15.1, "PW6B95-D3(BJ)": -18.4, "PBE0-D3(BJ)": -27.2, "r²SCAN-D4": -32.2, "CCSD(T)": -16.4, "range": "17.1 kJ/mol, 78% of their mean size", "signs": "agree"}, "of_which_zero_point_kJ_mol": 0.6, "entropy_at_298_K_J_mol_K": -140.5, "parting": ["Ga–F 1.85 Å, order 0.71", "H–I 1.73 Å, order 0.73"], "forming": ["Ga–I 2.70 Å, order 0.53", "H–F 1.44 Å, order 0.19"], "charge_on_the_first_reactants_atoms_e": -0.18, "structure_Å": "Ga 0.00 0.00 0.00; F -1.69 0.62 -0.44; F 1.08 1.35 0.22; I 0.69 -2.09 -1.02; I -1.30 -0.29 2.35; H -2.04 0.35 0.93"}], "lowest_complexes_found": [{"what": "the products' complex", "enthalpy_over_the_free_reactants_at_298_K_kJ_mol": {"ωB97M-V": -73.5, "PW6B95-D3(BJ)": -73.0, "PBE0-D3(BJ)": -79.6, "r²SCAN-D4": -74.6, "range": "6.6 kJ/mol, 9% of their mean size", "signs": "agree"}, "entropy_at_298_K_J_mol_K": -120.2, "parting": ["Ga–F 2.23 Å, order 0.24", "H–I 2.83 Å, order 0.06"], "forming": ["Ga–I 2.47 Å, order 1.04", "H–F 0.94 Å, order 0.90"], "charge_on_the_first_reactants_atoms_e": -0.1}, {"what": "the reactants' complex", "enthalpy_over_the_free_reactants_at_298_K_kJ_mol": {"ωB97M-V": -32.3, "PW6B95-D3(BJ)": -32.3, "PBE0-D3(BJ)": -35.6, "r²SCAN-D4": -36.7, "range": "4.4 kJ/mol, 13% of their mean size", "signs": "agree"}, "entropy_at_298_K_J_mol_K": -111.4, "parting": ["Ga–F 1.76 Å, order 0.96", "H–I 1.61 Å, order 0.96"], "forming": ["Ga–I 2.81 Å, order 0.35", "H–F 2.79 Å, order 0.00"], "charge_on_the_first_reactants_atoms_e": -0.3}]}], "rates": {"°C": [100, 200, 300, 400], "log10_rate_constant_cm3_per_molecule_and_s": {"ωB97M-V": [-11.7, -12.0, -12.1, -12.2], "PW6B95-D3(BJ)": [-11.2, -11.6, -11.8, -12.0], "PBE0-D3(BJ)": [-10.1, -10.7, -11.1, -11.3], "r²SCAN-D4": [-9.8, -10.2, -10.6, -10.9], "CCSD(T)": [-11.5, -11.8, -12.0, -12.1], "range": [1.9, 1.8, 1.5, 1.3]}, "ωB97M-V_log10_chance_per_collision": [-2.1, -2.4, -2.6, -2.8], "ωB97M-V_limited_at_300_°C_by": "a saddle", "ωB97M-V_tunnelling_factor_at_the_highest_saddle": [1.0, 1.0, 1.0, 1.0]}, "doubts": ["Some of these results are doubtful; see the notes after them."], "notes_on_the_results": {"doubts": ["Its highest saddle lies below the free reactants in electronic energy, where transition-state theory overstates the rate. No barrier was sought on the way into the complex before it."]}, "run_times": ["search over shapes, conformers and spins, with the learned potential OrbMol-v2, 4 runs (2 to 4 atoms): 7 to 18 s each on 4 vCPUs (AMD EPYC, Intel Xeon).", "ωB97X-D3(BJ) relaxations and vibrations, and single points in four functionals, in PySCF, 2 runs (4 atoms): 75 to 602 s each on 8 vCPUs (AMD EPYC).", "ωB97X-D3(BJ) relaxations and vibrations, and single points in four functionals, in PySCF, 2 runs (2 atoms): 10 to 11 s each on 4 vCPUs (AMD EPYC).", "search for a reaction's path, with the learned potential OrbMol-v2, 2 runs (6 atoms): 113 to 177 s each on 16 vCPUs (AMD EPYC).", "ωB97X-D3(BJ) saddle search and vibrations, and single points in four functionals, in PySCF (6 atoms): 1,392 s on 8 vCPUs (AMD EPYC).", "ωB97X-D3(BJ) relaxation of a complex, its vibrations, and single points in four functionals, in PySCF, 2 runs (6 atoms): 353 to 702 s each on 8 vCPUs (AMD EPYC, Intel Xeon).", "CCSD(T) in a triple-zeta basis, and MP2 in that and a quadruple-zeta one, in PySCF (6 atoms): 348 s on 16 vCPUs (AMD EPYC).", "CCSD(T) in a triple-zeta basis, and MP2 in that and a quadruple-zeta one, in PySCF, 2 runs (4 atoms): 89 to 266 s each on 8 vCPUs (AMD EPYC, Intel Xeon).", "CCSD(T) in a triple-zeta basis, and MP2 in that and a quadruple-zeta one, in PySCF, 2 runs (2 atoms): 4 to 5 s each on 4 vCPUs (AMD EPYC)."]}